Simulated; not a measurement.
{"material": "amorphous Ge₃₉Ga₁₃Se₄₈", "family": "chalcogenide glasses", "design": {"Ge": 39, "As": 0, "Sb": 0, "Si": 0, "Ga": 13, "chalcogens": {"Se": 100}}, "nominal_atomic_percent": {"Ge": 39, "Ga": 13, "Se": 48.0}, "method": "One small cell of this glass, which a learned potential quenched from the melt. r²SCAN-D3 in the DFT code relaxed the atoms without spin, in a cell whose volume the potential had set, and HSE06 was run on the result. A gap lies between a cell's highest filled and lowest empty levels at Γ. The gap without tail states leaves about four orbitals per hundred atoms out of each band. The formation energy is from the elements' crystals, with no correction. The quench is many orders of magnitude faster than any real melt's, and the glass has no hydrogen or pores, so a deposited film may be denser or lighter. This composition may crystallise or unmix when it is really melted. In tests r²SCAN-D3 lowered the potential's resting cells by 20 to 75 meV/atom, so the potential's structures are approximate.", "check_against_measurements": "None of these values has been checked against measurements.", "atoms_in_the_cell": {"Ga": 10, "Ge": 31, "Se": 38}, "shows_crystalline_order": false, "formation_energy_ev_per_atom": -0.21, "r2scan_gap_ev": 0.863, "r2scan_gap_without_tail_states_ev": 1.456, "hse06_gap_ev": 1.165, "hse06_gap_without_tail_states_ev": 1.824, "relaxation": {"converged": true, "steps": 32, "energy_change_ev": -3.111, "largest_force_left_ev_per_angstrom": 0.051}, "structure_from_the_learned_potential": {"cubic_cell_side_angstrom": 12.792, "positions_angstrom": {"Ga": [[10.953, 8.808, 10.361], [1.901, 8.517, 5.701], [8.91, 12.061, 1.612], [10.139, 0.38, 4.288], [1.325, 3.682, 11.828], [4.795, 3.821, 0.774], [0.241, 11.553, 2.49], [11.402, 2.227, 6.51], [8.062, 11.762, 11.225], [7.61, 8.191, 4.663]], "Ge": [[1.632, 3.59, 4.982], [11.991, 4.578, 9.353], [8.248, 2.692, 0.095], [12.321, 0.753, 11.368], [4.57, 10.752, 10.102], [6.972, 9.396, 9.249], [3.59, 2.648, 8.886], [6.02, 12.267, 4.07], [5.601, 2.315, 10.628], [11.612, 7.647, 6.939], [6.36, 10.361, 7.011], [12.789, 7.818, 0.653], [5.466, 10.666, 2.035], [9.5, 4.172, 4.931], [0.313, 5.712, 3.858], [1.337, 7.703, 11.377], [6.155, 12.708, 9.992], [8.186, 5.093, 2.003], [3.408, 9.784, 0.735], [10.856, 6.312, 4.863], [4.716, 6.932, 6.346], [5.795, 3.451, 4.698], [10.104, 6.215, 12.305], [0.185, 11.714, 6.935], [3.946, 0.581, 7.382], [1.324, 9.363, 2.012], [2.705, 1.046, 0.647], [2.806, 1.317, 5.212], [7.019, 5.43, 10.812], [6.857, 6.949, 8.809], [4.302, 9.471, 5.667]], "Se": [[1.46, 5.539, 10.273], [4.516, 1.433, 3.497], [3.636, 7.84, 12.14], [10.126, 6.553, 9.798], [10.641, 8.739, 0.014], [8.309, 10.23, 5.649], [9.267, 10.419, 9.513], [10.565, 12.747, 6.649], [11.335, 2.526, 4.027], [4.74, 4.811, 11.345], [3.833, 4.489, 5.933], [4.441, 7.045, 8.709], [9.609, 0.492, 12.378], [2.887, 11.383, 11.862], [12.442, 5.592, 1.497], [7.649, 6.652, 0.022], [7.169, 6.364, 6.282], [9.603, 3.582, 7.278], [5.691, 5.053, 2.655], [9.373, 7.381, 3.212], [7.977, 3.213, 10.394], [0.214, 0.745, 1.02], [6.44, 0.09, 7.509], [5.905, 1.673, 0.284], [10.67, 11.137, 3.034], [1.083, 6.676, 7.007], [2.268, 1.669, 10.796], [2.067, 7.473, 3.473], [11.723, 3.21, 11.58], [12.468, 9.635, 5.596], [1.3, 12.306, 4.69], [5.486, 8.638, 3.472], [2.411, 3.663, 1.214], [0.444, 9.282, 9.835], [7.468, 10.394, 0.575], [7.95, 0.851, 3.249], [0.75, 2.934, 7.233], [3.127, 11.21, 8.122]]}}, "structure_relaxed_by_dft": {"cubic_cell_side_angstrom": 12.792, "positions_angstrom": {"Ga": [[11.062, 8.974, 10.32], [1.986, 8.569, 5.608], [8.886, 12.035, 1.631], [9.986, 0.385, 4.503], [1.052, 4.264, 12.315], [4.772, 3.75, 0.726], [0.171, 11.846, 2.711], [11.232, 2.002, 6.822], [8.015, 11.467, 11.179], [7.686, 8.102, 4.344]], "Ge": [[1.381, 4.352, 5.574], [11.837, 4.8, 8.958], [8.15, 2.44, 0.071], [12.703, 1.233, 10.221], [3.977, 10.467, 9.979], [6.379, 8.702, 9.309], [3.885, 3.105, 9.521], [5.873, 12.381, 4.211], [5.644, 1.658, 10.564], [11.655, 7.853, 6.858], [6.369, 9.936, 7.051], [0.041, 8.048, 0.638], [5.401, 10.754, 2.124], [9.642, 4.253, 5.008], [0.394, 5.854, 3.675], [1.442, 7.895, 11.436], [5.958, 12.092, 9.972], [8.602, 4.796, 2.119], [3.304, 10.05, 0.797], [11.007, 6.413, 4.807], [4.882, 6.819, 6.252], [5.919, 3.416, 4.565], [10.368, 6.212, 12.051], [0.355, 11.855, 6.988], [3.915, 0.833, 7.526], [1.228, 9.608, 2.129], [2.525, 1.019, 0.728], [2.725, 1.698, 5.338], [6.99, 5.255, 10.732], [7.419, 6.496, 8.555], [4.43, 9.194, 5.529]], "Se": [[1.44, 5.765, 10.475], [4.441, 1.544, 3.517], [3.678, 8.059, 12.32], [10.152, 6.715, 9.624], [10.665, 8.758, 12.728], [8.263, 10.01, 5.596], [9.374, 10.417, 9.528], [10.162, 12.653, 6.794], [11.39, 2.409, 4.356], [4.703, 4.935, 11.452], [3.872, 4.707, 5.566], [4.698, 6.841, 8.624], [9.48, 0.358, 12.375], [2.693, 11.61, 11.942], [12.418, 5.724, 1.334], [7.994, 6.138, 0.001], [7.124, 6.171, 5.664], [9.759, 3.757, 7.523], [6.073, 4.848, 2.508], [9.516, 7.314, 3.006], [7.842, 2.911, 10.391], [0.099, 0.694, 1.027], [6.362, 12.416, 7.538], [5.717, 1.505, 0.241], [10.602, 11.224, 3.145], [1.213, 6.74, 6.989], [2.143, 2.143, 11.141], [2.075, 7.631, 3.334], [11.603, 3.376, 11.205], [12.669, 9.728, 5.53], [1.526, 12.389, 4.74], [5.447, 8.551, 3.293], [2.509, 3.883, 1.491], [0.567, 9.395, 9.804], [7.43, 10.306, 0.726], [7.886, 0.824, 3.234], [0.56, 2.107, 7.946], [2.881, 11.464, 7.865]]}}, "run_times": ["a learned potential's quench at 0.5 K/ps in LAMMPS, 4 melts to a run, 4 runs (400 atoms): 7,775 to 9,912 s each on 4 vCPUs (AMD EPYC).", "a learned potential's quench of 6 small cells in LAMMPS (79 atoms): 303 s on 4 vCPUs (AMD EPYC).", "r²SCAN-D3 relaxation, 6 runs (77 to 79 atoms): 71 to 332 s each on 16 vCPUs (AMD EPYC, Intel Xeon).", "r²SCAN-D3 single point, 6 runs (77 to 79 atoms): 13 to 18 s each on 16 vCPUs (AMD EPYC, Intel Xeon).", "HSE06 single point, 6 runs (77 to 79 atoms): 31 to 58 s each on 16 vCPUs (AMD EPYC, Intel Xeon)."]}